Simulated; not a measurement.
{"formula": "Zr3Mn2Ni", "space_group": "P4/mmm", "property": "plasma frequency and Fermi velocity", "method": {"name": "r²SCAN", "program": "The DFT code and BoltzTraP2 26.3.1", "known_error": "In our tests on 28 metals, its plasma frequencies missed the measured ones by 13% in the median and were mostly too high, most of all in the magnets Fe and FeSn, at 1.7 and 2.6 times the measured."}, "notes": ["BoltzTraP2 interpolated the bands from 4340 irreducible k-points. The sums over the Fermi surface are at 300 K, without spin–orbit coupling. The plasma frequency is Drude's, unscreened. All electrons are taken to have one mean free path λ, which isn't calculated. Correlations that make electrons heavier are left out.", "These are the figures of the magnetic order that is given, and can change much with that order.", "The remaining notes are on the crystal's structure and ground state.", "r²SCAN can give a metal moments that are too large, or that the real one lacks, and can choose the wrong order.", "r²SCAN's large moments on Mn made several metals' volumes over 5% too large in our tests."], "caution": "The crystal's structure or ground state is in some doubt; see the notes after the results.", "structure": {"cell": {"a": 3.086, "c": 11.335}, "sites": [["Zr", "1a", 0, 0, 0], ["Zr", "2g", 0, 0, 0.3499], ["Mn", "2h", 0.5, 0.5, 0.1768], ["Ni", "1d", 0.5, 0.5, 0.5]], "relaxed_in": "r²SCAN", "starting_structure": "a guess, made by putting other elements into a known structure and scaling its cell"}, "values": {"plasma_frequency_eV": 2.91, "rms_fermi_velocity_1e5_m_per_s": 3.08, "resistivity_times_mean_free_path_1e-16_ohm_m2": 19.6, "lowest_plasma_frequency_eV": 1.43, "highest_plasma_frequency_eV": 3.42, "resistivity_times_mean_free_path_along_best_axis_1e-16_ohm_m2": 14.3, "resistivity_times_mean_free_path_along_worst_axis_1e-16_ohm_m2": 76.6}, "ground_state": {"method": "r²SCAN", "program": "dft", "energy_above_hull_meV_per_atom": 109, "magnetic_order": "antiferromagnetic", "kind_of_order_is_decided_in_this_method": false}, "notes_on_the_results": {"notes": ["The plasma frequency is 3.42 eV in the ab plane and 1.43 along c, with a root mean square of 2.91. On their own k-mesh, these sums have 0.62 states per eV and atom at the Fermi level.", "The resistivity times λ is 14.3 × 10⁻¹⁶ Ω m² in the ab plane and 76.6 along c, with a harmonic mean of 19.6.", "The remaining notes are on the crystal's structure and ground state.", "The crystal's relaxation moved far from the starting structure.", "The magnetic order is undecided, since the lowest states are too close to rank with confidence."]}, "run_times": {"this_property": ["r²SCAN single point with band energies, 23 runs (12 atoms, 484 k-points, spin-polarised): from 22 s (bands at 55 k-points) to 63 s (bands at 482 k-points) on 16 vCPUs (AMD EPYC), summing to 16 min.", "BoltzTraP2, band interpolation and Boltzmann transport, 5 runs (12 atoms, 24 bands): from 8 s (55 irreducible k-points) to 37 s (1,705 irreducible k-points) on 4 vCPUs (AMD EPYC), summing to 76 s.", "BoltzTraP2, band interpolation and Boltzmann transport (12 atoms, 24 bands, 4,340 irreducible k-points): 1.9 min on 32 vCPUs (AMD EPYC).", "Together these used 5.5 vCPU-hours."]}}